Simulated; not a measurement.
{"property": "cleavage with guests", "host": "Ru", "host_structure": "hcp", "plane": "(0 0 0 1)", "guest": "S on Ru sites", "coverage": "3.95 per nm², which is 1 in 4 of the plane's own cells", "series": ["The cleavage of hcp Ru on (0 0 0 1), with guests on Ru sites, 1 in 4 cells", "The cleavage of hcp Ru on (0 0 0 1), with S on Ru sites"], "definition": "The guests lie in an ordered sheet at the cut. The work of separation is the energy to part the crystal at a cut, per unit area, and so is the sum of the two new faces' energies. The rigid one moves the two sides apart with no atom relaxed, and the traction is its slope with the opening. The relaxed work's change for each guest is the guest's energy on the new face less that in the crystal, which is the segregation energy in Rice and Wang's theory of embrittlement. A negative one weakens the crystal. The number of guests is fixed, as in a fast fracture, and every cell is neutral. The relaxed work takes them from their lowest form in the crystal to their lowest on a face, and the rigid one parts the crystal as it has relaxed around them. The rigid values are those of one cut. The cut one layer further along, or one that leaves the guests on the other half, can be weaker. Other defects of the same atoms in the crystal, such as an interstitial guest beside a vacancy, weren't searched, and may be lower. The z axis is the plane's normal, so a slab's upper face is (0 0 0 1).", "method": "r²SCAN in VASP 6.6.1 (a patched build), on 32 sites that are 17.0 Å thick, in a cell of 5.41 × 5.41 Å at 60°, with about 12.5 Å of vacuum once they're apart. The learned potential PET-MAD ranked the plane's cuts, of which r²SCAN's lowest was taken, and searched the clean faces for a reconstruction in this cell. It then relaxed the guest from the faces' outermost Ru sites, and from each sort of Ru site in the crystal, in 22 relaxations. r²SCAN relaxed the lowest forms, and every value and structure here is DFT's. In the crystal the plane's lattice and the cell's lean were held, and its height relaxed on the coarser mesh, so the traction at no opening isn't quite zero. The guest was given no moment of its own in its relaxations. In the guest's relaxations, the host's own atoms were given moments only on a face whose clean form has some. Proposed forms in which a layer peels off, or a whole dense plane of a clean face slides onto other sites, were left out, since in a metastable crystal they begin another phase. The slab's middle, with 8 of its atoms, was held as in the crystal. The rest was relaxed on 25 k-points, and the energy is on 75 k-points, with Methfessel–Paxton smearing of 0.16 eV and, where its faces differ, a dipole correction. A relaxation had that only if the slab has a gap and its two vacuum levels differ by over 1 eV. The closed cell has the same points in the plane, and its cut was opened by lengthening its third vector, with fewer points along that as it opens, which can move the curve's tail by up to 3% of the work. All values are from plane waves to 600 eV and the PAW datasets Ru_sv_GW and S_h. Stresses were corrected for the basis's Pulay stress. Moments, parallel on each face, were tried on any d elements among the atoms that lose bonds. A magnetic state is given if it's over 4 meV lower, so where moments are just setting in, a traction can be too high by a few per cent of the peak. PBEsol, RPBE and r²SCAN+rVV10 repeated the key energies, and the traction at r²SCAN's peak, as single points on its structures, strained to their own lattices, but for r²SCAN+rVV10, which is on r²SCAN's. The other functionals had the starting moments of r²SCAN's magnetic states, and tried no others. Bader's charges are from critic2. Neighbours are listed out to 3.22 Å, or to 1.22 times the nearest one's distance if that is more, and gaps are those on the k-mesh. There is no spin–orbit coupling, zero-point motion or temperature.", "known_errors": "On the cases calculated so far, the main method missed its check against published measurements, most of them taken from abstracts or at second hand: against solutes' measured enthalpies of segregation to elements' surfaces, the sign was right in 63 of 69. The size was off by 85% (0.33 eV) at the median of 30, and typically 1.7 times the measured one, and the order was right in 87% of the pairs whose measurements differ by over 30%. In a few tests, a finer k-mesh, a thicker slab or single points in a second code, our DFT code, moved a guest's change in the relaxed work by about 0.01 eV, or under 1% of its cell's work. A harder search of 9 random cases moved none by over 0.01 eV. Those forms are included, but a face, or a guest on a site, may have a lower one too. The changes in the rigid work and the traction depend far more on the guest's form, and on how it lies to the cut: with N in AlN, two equally low forms give the first as 0.0 and −1.0 eV. ", "change_in_the_relaxed_work_eV_per_guest": {"r2SCAN": -2.42, "PBEsol": -2.31, "RPBE": -2.26, "r2SCAN+rVV10": -2.46}, "agreement_on_that_change": "The methods agree on the sign. They span 0.2 eV, or 8% of their mean size.", "change_in_the_relaxed_work_percent": {"r2SCAN": -26.7, "PBEsol": -24.1, "RPBE": -28.6, "r2SCAN+rVV10": -23.8}, "change_in_the_rigid_work_eV_per_guest": {"r2SCAN": -2.38, "PBEsol": -2.32, "RPBE": -2.22, "r2SCAN+rVV10": -2.44}, "change_in_the_peak_traction_percent": {"r2SCAN": -25.5, "PBEsol": -22.7, "RPBE": -25.7, "r2SCAN+rVV10": -24.3}, "agreement_on_the_traction's_change": "The methods agree on the sign. They span 3 percentage points, or 12% of their mean size.", "relaxed_work_of_separation_J_per_m2": {"with_guests": {"r2SCAN": 4.2, "PBEsol": 4.65, "RPBE": 3.47, "r2SCAN+rVV10": 4.98}, "clean": {"r2SCAN": 5.74, "PBEsol": 6.12, "RPBE": 4.87, "r2SCAN+rVV10": 6.53}}, "peak_traction_GPa": {"with_guests": {"r2SCAN": 29.5, "PBEsol": 32.5, "RPBE": 25.9, "r2SCAN+rVV10": 31.8}, "clean": {"r2SCAN": 39.6, "PBEsol": 42.1, "RPBE": 34.9, "r2SCAN+rVV10": 42.0}}, "cut": {"bonds_broken_in_the_cell": "12 Ru–Ru of 2.64 Å", "outermost_atoms": "4 Ru on both faces", "gap_between_its_atomic_planes_ang": 2.13}, "perfect_crystal_r2SCAN": {"space_group": "P6_3/mmc (194)", "conventional_cell_to_which_the_indices_refer": {"a_ang": 2.704, "c_ang": 4.26, "gamma": 120.0}, "atoms": [{"element": "Ru", "neighbours_ang": "6 Ru at 2.641, 6 Ru at 2.704", "bader_charge_e": 0.0}]}, "guest_in_the_crystal_r2SCAN": {"distance_from_the_cut's_middle_ang": 1.08, "neighbours_ang": "1 Ru at 2.242, 1 Ru at 2.356, 2 Ru at 2.388, 1 Ru at 2.444, 2 Ru at 2.734, 2 Ru at 3.096, 1 Ru at 3.115, 2 Ru at 3.169", "bader_charge_e": -0.47, "expansion_along_the_normal_on_the_coarser_mesh_ang": 0.0, "that_on_the_finer_mesh_estimated_from_its_remaining_stress_ang": 0.05, "starts_on_the_coarser_mesh": [{"start": "one of the search's", "energy_eV": 0.61, "distance_from_the_cut's_middle_ang": 1.07, "neighbours_ang": "6 Ru at 2.644, 6 Ru at 2.704"}, {"start": "one of the search's", "ended": "as the one given"}], "structure": {"cell_ang": [[5.408, 0.0, 0.0], [2.704, 4.684, 0.0], [0.0, 0.0, 17.039]], "atoms_ang": ["Ru -1.350 -0.776 1.056", "Ru -1.364 0.778 3.125", "Ru -1.356 -0.781 5.265", "Ru -1.360 0.779 7.382", "Ru -1.356 -0.781 9.500", "Ru -1.364 0.778 11.639", "Ru -1.350 -0.776 13.709", "Ru -0.035 1.578 1.007", "Ru -0.006 3.126 3.139", "Ru -0.011 1.555 5.261", "Ru -0.007 3.123 7.382", "Ru -0.011 1.555 9.504", "Ru -0.006 3.126 11.626", "Ru -0.035 1.578 13.758", "Ru 0.079 3.318 15.902", "Ru 1.335 -0.769 1.024", "Ru 1.339 0.780 3.133", "Ru 1.347 -0.781 5.248", "Ru 1.345 0.776 7.382", "Ru 1.347 -0.781 9.517", "Ru 1.339 0.780 11.632", "Ru 1.335 -0.769 13.741", "Ru 1.289 0.754 15.902", "Ru 2.671 1.526 1.026", "Ru 2.704 3.116 3.142", "Ru 2.700 1.553 5.262", "Ru 2.698 3.118 7.382", "Ru 2.700 1.553 9.503", "Ru 2.704 3.116 11.623", "Ru 2.671 1.526 13.739", "Ru 2.708 3.093 15.902", "S -1.071 1.393 15.902"]}}, "guest_on_a_face_r2SCAN": {"face": "upper", "height_over_the_host's_outermost_atom_ang": 0.2, "neighbours_ang": "1 Ru at 2.271, 1 Ru at 2.355, 1 Ru at 2.372, 1 Ru at 2.397, 1 Ru at 2.979, 1 Ru at 3.156", "bader_charge_e": -0.52, "work_function_eV": {"upper_face": 4.55, "lower_face": 5.0}, "starts_on_the_coarser_mesh": [{"start": "one of the search's", "ended": "as the one given"}], "structure": {"cell_ang": [[5.408, 0.0, 0.0], [2.704, 4.684, 0.0], [0.0, 0.0, 27.4]], "atoms_ang": ["Ru -1.356 -0.785 6.336", "Ru -1.351 0.778 8.385", "Ru -1.352 -0.788 10.514", "Ru -1.352 0.781 12.641", "Ru -1.352 -0.781 14.771", "Ru -1.352 0.773 16.890", "Ru -1.294 -0.713 19.086", "Ru 0.005 1.556 6.336", "Ru -0.002 3.117 8.375", "Ru 0.004 1.556 10.514", "Ru 0.000 3.123 12.641", "Ru 0.000 1.561 14.771", "Ru 0.014 3.131 16.890", "Ru -0.044 1.617 18.987", "Ru -0.012 3.111 21.092", "Ru 1.351 -0.791 6.337", "Ru 1.353 0.774 8.375", "Ru 1.352 -0.787 10.516", "Ru 1.352 0.781 12.641", "Ru 1.352 -0.781 14.771", "Ru 1.344 0.770 16.875", "Ru 1.361 -0.797 18.991", "Ru 1.251 0.785 21.044", "Ru 2.703 1.557 6.336", "Ru 2.705 3.119 8.378", "Ru 2.701 1.559 10.515", "Ru 2.704 3.123 12.641", "Ru 2.704 1.561 14.771", "Ru 2.699 3.120 16.898", "Ru 2.719 1.537 18.983", "Ru 2.907 2.806 21.119", "S -1.008 0.033 21.319"]}}, "clean_slab_r2SCAN": {"work_function_eV": 4.99, "largest_move_from_the_crystal's_sites_ang": 0.09}, "rigid_opening_with_guests_r2SCAN": {"columns": ["opening_ang", "energy_J_per_m2", "traction_GPa"], "rows": ["0 | 0.0 | -0.3", "0.25 | 0.378 | 25.1", "0.45 | 0.935 | 29.4", "0.49 | 1.052 | 29.5", "0.65 | 1.517 | 28.6", "0.9 | 2.188 | 24.9", "1.4 | 3.198 | 15.8", "2.2 | 4.004 | 5.87", "apart | 4.409 | –"]}, "rigid_opening_clean_r2SCAN": {"columns": ["opening_ang", "energy_J_per_m2", "traction_GPa"], "rows": ["0 | 0.0 | 0.15", "0.25 | 0.514 | 33.9", "0.45 | 1.261 | 39.5", "0.5 | 1.456 | 39.6", "0.65 | 2.04 | 38.6", "0.9 | 2.95 | 34.0", "1.4 | 4.334 | 21.6", "2.2 | 5.421 | 7.57", "apart | 5.916 | –"]}, "run_times": ["r²SCAN relaxation of the crystal, in VASP (2 atoms): 491 s on 16 vCPUs (AMD EPYC).", "a search of cuts and their faces on the learned potential PET-MAD (8 atoms): 147 s on 16 vCPUs (AMD EPYC).", "r²SCAN relaxation of a slab, in VASP (8 atoms): 353 s on 16 vCPUs (AMD EPYC).", "r²SCAN trial of moments, in VASP (8 atoms): 485 s on 16 vCPUs (AMD EPYC).", "r²SCAN relaxation of a slab, from a shake, in VASP (8 atoms): 817 s on 16 vCPUs (AMD EPYC).", "a search of faces in a wider cell on the learned potential PET-MAD (32 atoms): 318 s on 16 vCPUs (AMD EPYC).", "r²SCAN relaxation of a slab, in VASP, 2 runs (32 atoms): 569 to 3,355 s each on 32 vCPUs (AMD EPYC).", "r²SCAN trial of moments, in VASP (32 atoms): 3,075 s on 32 vCPUs (AMD EPYC).", "r²SCAN relaxation of a slab, from a shake, in VASP (32 atoms): 7,187 s on 32 vCPUs (AMD EPYC).", "a search of a guest's sites on the learned potential PET-MAD (32 atoms): 149 s on 16 vCPUs (AMD EPYC).", "r²SCAN single point of the closed cell, in VASP, 3 runs (32 atoms): 388 to 2,593 s each on 32 vCPUs (AMD EPYC, Intel Xeon).", "r²SCAN single point of a slab, in VASP, 4 runs (32 atoms): 1,122 to 14,108 s each on 32 vCPUs (AMD EPYC).", "r²SCAN single point of a partly opened cut, in VASP, 14 runs (32 atoms): 675 to 4,690 s each on 32 vCPUs (AMD EPYC, Intel Xeon).", "PBEsol relaxation of the crystal, in VASP (2 atoms): 73 s on 16 vCPUs (AMD EPYC).", "PBEsol single point of the closed cell, in VASP, 2 runs (32 atoms): 603 to 2,390 s each on 32 vCPUs (AMD EPYC).", "PBEsol single point of a slab, in VASP, 4 runs (32 atoms): 513 to 1,819 s each on 32 vCPUs (AMD EPYC).", "PBEsol single point of a partly opened cut, in VASP, 2 runs (32 atoms): 635 to 2,408 s each on 32 vCPUs (AMD EPYC).", "RPBE relaxation of the crystal, in VASP (2 atoms): 80 s on 16 vCPUs (AMD EPYC).", "RPBE single point of the closed cell, in VASP, 2 runs (32 atoms): 591 to 1,840 s each on 32 vCPUs (AMD EPYC).", "RPBE single point of a slab, in VASP, 4 runs (32 atoms): 513 to 1,755 s each on 32 vCPUs (AMD EPYC).", "RPBE single point of a partly opened cut, in VASP, 2 runs (32 atoms): 788 to 2,737 s each on 32 vCPUs (AMD EPYC).", "r²SCAN+rVV10 single point of the closed cell, in VASP, 2 runs (32 atoms): 766 to 3,860 s each on 32 vCPUs (AMD EPYC).", "r²SCAN+rVV10 single point of a slab, in VASP, 4 runs (32 atoms): 769 to 5,090 s each on 32 vCPUs (AMD EPYC, Intel Xeon).", "r²SCAN+rVV10 single point of a partly opened cut, in VASP, 2 runs (32 atoms): 1,291 to 4,073 s each on 32 vCPUs (AMD EPYC, Intel Xeon).", "r²SCAN relaxation of the crystal with its guest, in VASP, 2 runs (32 atoms): 994 to 3,716 s each on 32 vCPUs (AMD EPYC, Intel Xeon)."]}